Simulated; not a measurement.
{"material": "Immm Sr₂PdO₃(001) on P-3m1 BaMg₂Sb₂(0001)", "family": "junctions of semiconductors and insulators", "design": {"substrate": "BaMg2Sb2", "film": "Sr2PdO3", "fit": 1}, "method": "One abrupt interface between two stoichiometric slabs in vacuum, at 0 K, with the film strained to the substrate. Indices are on the axes of each space group's standard setting. Each crystal was relaxed beforehand in r²SCAN+rVV10 in VASP. The learned potential PET-MAD ranked its faces and endings, and with D3 chose the arrangement, and but for magnetic metals and some other magnets set the film's thinning and inner displacements and each slab's far face, which DFT holds as they are. r²SCAN+rVV10 in our DFT code (PAW, 480 eV, dipole correction) relaxed up to 6 Å on each side of the interface, and the same atoms of each slab alone, for up to three pairs of endings. The values are those of the pair with the highest work of separation less the cost of its two cuts, which is the potential's less what the bare slabs gain in DFT. Band edges are those of the unstrained bulk crystals in HSE06, plus any spin–orbit shift from r²SCAN in VASP, lined up by the atoms' potentials in each slab's middle, and followed to the interface along any field there.", "check_against_measurements": {"summary": "The valence offsets were compared with published measurements on 103 pairs, whatever face was measured, and the conduction offsets on 40, many of them derived from measured gaps. They were 0.91 and 0.93 eV off (root mean square). Half of the valence offsets were within 0.38 eV, but 19 missed by over 1 eV, and the worst by 3.9 eV. Sorted afterwards, those with a face that is said to be made neutral by a partly filled plane, or with a warning of a field, did no better than predicting no change, and those with a gap of over 6 eV were about 1.2 eV off. The work and the dipole are unchecked. About a fifth of the library was added after this comparison: most of its magnets, ordered alloys and semimetals, every crystal of over 24 atoms, and those with Pr, Nd or a noble gas.", "properties": {"valence offset": {"bar": "missed, with a mean error in a change of 0.92 eV, against a bar of 0.35 and 1.76 for predicting no change", "least_change_taken_as_resolved": "0.95 eV"}, "conduction offset": {"bar": "missed, with a mean error in a change of 0.70 eV, against a bar of 0.35 and 1.42 for predicting no change", "least_change_taken_as_resolved": "0.95 eV"}}}, "known_limit": "Our DFT code often warns that a k-mesh, which is shifted off Γ, lacks the crystal's symmetry. For 107 bulk crystals with that warning, the HSE06 gaps were within 0.1 eV of VASP's. Its effect on the slabs is untested.", "warnings": ["Nothing tests how far the two crystals would react in time, or whether this interface could be grown. Other faces, endings or oxygen contents can give very different values."], "caution": "Some of these results are doubtful; see the notes after them.", "substrate": {"formula": "BaMg2Sb2", "space_group": "P-3m1", "lattice_lengths_A": [4.776, 4.776, 8.149], "face": "(0001)", "cells_in_the_ending": 1, "outer_planes_before_relaxing": "Mg, Sb at 0.9 Å", "on_the_relaxed_bare_face": "each element's outermost atom lies at a depth of 0.0 Å for Mg, 0.5 Å for Sb and 2.8 Å for Ba", "hse06_gap_eV": 1.17, "r2scan_rvv10_gap_without_spin_orbit_coupling_eV": 1.16, "spin_orbit_coupling_included": true, "bare_ionisation_energy_eV": 4.18, "bare_electron_affinity_eV": 3.01}, "film": {"formula": "Sr2PdO3", "space_group": "Immm", "lattice_lengths_A": [3.518, 3.992, 12.779], "face": "(001)", "cells_in_the_ending": 1, "outer_planes_before_relaxing": "SrO, PdO at 2.0 Å", "on_the_relaxed_bare_face": "each element's outermost atom lies at a depth of 0.0 Å for O, 0.2 Å for Sr and 2.0 Å for Pd", "note": "The lattice lengths are the unstrained crystal's, and the bare levels the strained film's.", "hse06_gap_eV": 2.03, "r2scan_rvv10_gap_without_spin_orbit_coupling_eV": 0.57, "spin_orbit_coupling_included": true, "bare_ionisation_energy_eV": 4.05, "bare_electron_affinity_eV": 2.02}, "fit": "4 cells of Sr₂PdO₃(001) on 3 of BaMg₂Sb₂(0001), with [210] along [1-100], in 59.3 Å² and 141 atoms; the film is strained by +3.6% and +1.8% in the plane and −0.9% along its normal", "values": {"valence_offset_eV": -1.36, "conduction_offset_eV": -0.49, "work_of_separation_J_per_m2": 1.27, "shortest_distance_across_A": 1.98, "interface_dipole_eV": -1.49, "alignment": "staggered (type II), with the lower conduction edge in Sr₂PdO₃ and the higher valence edge in BaMg₂Sb₂"}, "standard_errors": {}, "definitions": {"valence_offset_eV": "The film's valence edge less the substrate's.", "conduction_offset_eV": "The film's conduction edge less the substrate's.", "work_of_separation_J_per_m2": "The energy to part the interface into two relaxed slabs, with the film still strained.", "shortest_distance_across_A": "The shortest distance between an atom of the substrate and one of the film.", "interface_dipole_eV": "How far joining raises the film's levels against the substrate's, from where a common vacuum level puts them."}, "search": ["the learned potential PET-MAD, with D3's dispersion, relaxed 32 placings, and has a work of separation of 1.41 J/m² for this one", "BaMg₂Sb₂ ends, before relaxing and in one cell of its face, in Mg, Sb at 0.9 Å", "Sr₂PdO₃ ends, before relaxing and in one cell of its face, in SrO, PdO at 2.0 Å"], "other_endings": [], "bonding": "shortest distance across 1.98 Å (O–Mg, the film's atom first); contacts within 1.17 times their covalent radii and 0.7 Å of both atoms' shortest: O–Mg 5.1 per nm² at 1.98 Å, Sr–Sb 6.7 per nm² at 3.43–3.56 Å", "structure": {"cell_A": [[0.0, 8.272, 0.0], [-7.164, -4.136, 0.0], [0.0, 0.0, 60.48]], "symbols": "Mg Sb Ba Sb Mg Mg Sb Ba Sb Mg Mg Sb Ba Sb Mg Mg Sb Ba Sb Mg Mg Sb Ba Sb Mg Mg Sb Ba Sb Mg Mg Sb Ba Sb Mg Mg Sb Ba Sb Mg Mg Sb Ba Sb Mg O Sr Pd O Sr O O Sr Pd O Sr O O Sr Pd O Sr O O Sr Pd O Sr O O Sr Pd O Sr O O Sr Pd O Sr O O Sr Pd O Sr O O Sr Pd O Sr O O Sr Pd O Sr O O Sr Pd O Sr O O Sr Pd O Sr O O Sr Pd O Sr O O Sr Pd O Sr O O Sr Pd O Sr O O Sr Pd O Sr O O Sr Pd O Sr O", "substrate_atoms": 45, "positions_from_the_learned_potential_A": [[-2.39, 1.38, 6.58], [-4.78, 2.76, 7.11], [-4.77, 0.0, 9.41], [-2.39, 1.38, 11.6], [-4.78, 2.76, 12.47], [-2.39, 1.38, 14.49], [-4.78, 2.76, 15.37], [-4.78, 0.0, 17.56], [-2.39, 1.38, 19.75], [-4.78, 2.76, 20.62], [-2.39, 1.38, 22.64], [-4.78, 2.76, 23.52], [-4.72, 0.02, 25.78], [-2.33, 1.33, 28.05], [-4.71, 2.72, 28.84], [-4.78, -2.76, 6.58], [-0.0, 2.76, 7.11], [-7.16, -4.13, 9.41], [-4.78, -2.76, 11.6], [0.0, 2.76, 12.47], [-4.78, -2.76, 14.49], [0.0, 2.76, 15.37], [0.0, 0.0, 17.56], [-4.78, -2.76, 19.75], [0.0, 2.76, 20.62], [-4.78, -2.76, 22.64], [0.0, 2.76, 23.52], [-0.07, 0.03, 25.74], [-4.84, 5.45, 27.79], [-6.81, -1.07, 28.87], [-0.0, 5.52, 6.58], [-2.39, -1.38, 7.11], [-2.39, 4.14, 9.41], [-7.16, 1.38, 11.6], [-2.39, 6.89, 12.47], [-7.16, 1.38, 14.49], [-2.39, 6.89, 15.37], [-2.39, 4.14, 17.56], [-7.16, 1.38, 19.75], [-2.39, 6.89, 20.62], [-7.16, 1.38, 22.64], [-2.39, 6.89, 23.52], [-2.38, 4.07, 25.78], [-7.15, 1.46, 27.79], [-2.49, 6.45, 28.87], [-1.95, 3.2, 53.9], [-4.64, 2.67, 53.74], [-1.95, 3.19, 51.88], [-0.17, 2.15, 51.94], [-6.44, -0.43, 50.03], [-1.95, 3.19, 49.85], [-6.43, -0.43, 47.6], [-1.96, 3.19, 47.42], [-6.43, -0.43, 45.56], [-1.06, 4.74, 45.57], [-1.96, 3.19, 43.7], [-6.43, -0.43, 43.53], [-1.96, 3.19, 41.27], [-4.64, 2.67, 41.09], [-1.95, 3.19, 39.23], [-0.17, 2.15, 39.24], [-6.43, -0.43, 37.37], [-1.96, 3.19, 37.2], [-2.86, 5.74, 34.89], [-1.95, 3.19, 34.77], [-2.82, 5.83, 32.87], [-1.06, 4.74, 32.82], [-1.97, 3.13, 31.08], [-4.7, 2.72, 30.8], [-3.74, 0.1, 53.9], [-6.43, -0.43, 53.74], [-3.74, 0.09, 51.88], [-1.96, -0.95, 51.94], [-1.07, 0.6, 50.03], [-3.74, 0.08, 49.85], [-1.06, 0.6, 47.6], [-3.75, 0.09, 47.42], [-1.06, 0.61, 45.56], [-2.86, 1.64, 45.57], [-3.75, 0.09, 43.7], [-1.06, 0.6, 43.53], [-3.75, 0.09, 41.27], [-6.43, -0.43, 41.09], [-3.75, 0.09, 39.23], [-1.96, -0.95, 39.24], [-1.06, 0.6, 37.37], [-3.75, 0.08, 37.2], [-4.61, 2.66, 34.92], [-3.74, 0.09, 34.77], [-4.64, 2.68, 32.92], [-2.86, 1.65, 32.85], [-3.72, 0.15, 31.09], [-6.53, -0.64, 30.77], [-0.16, 6.3, 53.9], [-2.85, 5.77, 53.74], [-0.16, 6.3, 51.88], [-5.54, 1.12, 51.94], [-4.65, 2.67, 50.03], [-0.16, 6.29, 49.85], [-4.64, 2.67, 47.6], [-0.17, 6.29, 47.42], [-4.64, 2.68, 45.56], [-6.44, 3.7, 45.57], [-0.16, 6.29, 43.7], [-4.64, 2.67, 43.53], [-0.16, 6.29, 41.27], [-2.85, 5.77, 41.09], [-0.16, 6.29, 39.23], [-5.54, 1.12, 39.24], [-4.64, 2.67, 37.37], [-0.16, 6.29, 37.2], [-1.09, 0.61, 35.02], [-0.17, 6.28, 34.78], [-1.05, 0.61, 32.99], [-6.41, 3.72, 32.97], [-0.16, 6.36, 31.13], [-2.72, 6.01, 30.77], [-5.53, -3.01, 53.9], [-1.06, 0.6, 53.74], [-5.53, -3.01, 51.88], [-3.75, 4.22, 51.94], [-2.86, 5.77, 50.03], [-5.53, -3.02, 49.85], [-2.85, 5.77, 47.6], [-5.54, -3.02, 47.42], [-2.85, 5.78, 45.56], [-4.65, -1.47, 45.57], [-5.54, -3.02, 43.7], [-2.85, 5.77, 43.53], [-5.54, -3.02, 41.27], [-1.06, 0.6, 41.09], [-5.54, -3.01, 39.23], [-3.75, 4.22, 39.24], [-2.85, 5.77, 37.37], [-5.54, -3.02, 37.2], [-6.43, -0.41, 34.89], [-5.53, -3.0, 34.78], [-6.46, -0.49, 32.87], [-4.62, -1.42, 32.84], [-5.56, -3.04, 31.14], [-0.99, 0.6, 31.0]], "relaxed_positions_A": [[-2.39, 1.38, 6.58], [-4.78, 2.76, 7.11], [-4.77, 0.0, 9.41], [-2.39, 1.38, 11.6], [-4.78, 2.76, 12.47], [-2.39, 1.38, 14.49], [-4.78, 2.76, 15.37], [-4.78, 0.0, 17.56], [-2.39, 1.38, 19.75], [-4.78, 2.76, 20.62], [-2.39, 1.38, 22.64], [-4.78, 2.76, 23.52], [-4.72, 0.01, 25.75], [-2.32, 1.34, 28.06], [-4.72, 2.72, 28.84], [-4.78, -2.76, 6.58], [-0.0, 2.76, 7.11], [-7.16, -4.13, 9.41], [-4.78, -2.76, 11.6], [0.0, 2.76, 12.47], [-4.78, -2.76, 14.49], [0.0, 2.76, 15.37], [0.0, 0.0, 17.56], [-4.78, -2.76, 19.75], [0.0, 2.76, 20.62], [-4.78, -2.76, 22.64], [0.0, 2.76, 23.52], [-0.06, 0.03, 25.72], [-4.84, 5.44, 27.8], [-6.82, -1.07, 28.87], [-0.0, 5.52, 6.58], [-2.39, -1.38, 7.11], [-2.39, 4.14, 9.41], [-7.16, 1.38, 11.6], [-2.39, 6.89, 12.47], [-7.16, 1.38, 14.49], [-2.39, 6.89, 15.37], [-2.39, 4.14, 17.56], [-7.16, 1.38, 19.75], [-2.39, 6.89, 20.62], [-7.16, 1.38, 22.64], [-2.39, 6.89, 23.52], [-2.37, 4.08, 25.75], [-7.14, 1.47, 27.8], [-2.49, 6.46, 28.87], [-1.94, 3.21, 53.91], [-4.64, 2.68, 53.75], [-1.95, 3.2, 51.89], [-0.16, 2.16, 51.95], [-6.44, -0.42, 50.03], [-1.95, 3.19, 49.85], [-6.43, -0.42, 47.6], [-1.95, 3.2, 47.43], [-6.43, -0.42, 45.57], [-1.06, 4.75, 45.57], [-1.95, 3.2, 43.71], [-6.43, -0.42, 43.53], [-1.95, 3.2, 41.27], [-4.64, 2.68, 41.1], [-1.95, 3.2, 39.24], [-0.17, 2.16, 39.24], [-6.43, -0.42, 37.38], [-1.95, 3.2, 37.2], [-2.86, 5.75, 34.91], [-1.95, 3.19, 34.78], [-2.81, 5.83, 32.88], [-1.07, 4.72, 32.86], [-1.98, 3.14, 31.1], [-4.69, 2.71, 30.82], [-3.73, 0.1, 53.91], [-6.43, -0.42, 53.75], [-3.74, 0.1, 51.89], [-1.95, -0.94, 51.95], [-1.06, 0.61, 50.03], [-3.74, 0.09, 49.85], [-1.06, 0.61, 47.6], [-3.74, 0.09, 47.43], [-1.06, 0.62, 45.57], [-2.85, 1.65, 45.57], [-3.74, 0.09, 43.71], [-1.06, 0.61, 43.53], [-3.74, 0.09, 41.27], [-6.43, -0.42, 41.1], [-3.74, 0.1, 39.24], [-1.96, -0.94, 39.24], [-1.06, 0.61, 37.38], [-3.74, 0.09, 37.2], [-4.62, 2.67, 34.94], [-3.73, 0.1, 34.78], [-4.65, 2.68, 32.93], [-2.86, 1.65, 32.89], [-3.73, 0.14, 31.1], [-6.53, -0.64, 30.78], [-0.15, 6.31, 53.91], [-2.85, 5.78, 53.75], [-0.16, 6.3, 51.89], [-5.54, 1.13, 51.95], [-4.64, 2.68, 50.03], [-0.16, 6.3, 49.85], [-4.64, 2.68, 47.6], [-0.16, 6.3, 47.43], [-4.64, 2.68, 45.57], [-6.44, 3.71, 45.57], [-0.16, 6.3, 43.71], [-4.64, 2.68, 43.53], [-0.16, 6.3, 41.27], [-2.85, 5.78, 41.1], [-0.16, 6.3, 39.24], [-5.54, 1.13, 39.24], [-4.64, 2.68, 37.38], [-0.16, 6.3, 37.2], [-1.08, 0.62, 35.03], [-0.17, 6.29, 34.79], [-1.05, 0.61, 32.99], [-6.42, 3.71, 32.99], [-0.16, 6.34, 31.15], [-2.72, 5.99, 30.78], [-5.53, -3.0, 53.91], [-1.06, 0.61, 53.75], [-5.53, -3.0, 51.89], [-3.74, 4.23, 51.95], [-2.85, 5.78, 50.03], [-5.53, -3.01, 49.85], [-2.85, 5.78, 47.6], [-5.54, -3.01, 47.43], [-2.85, 5.79, 45.57], [-4.64, -1.46, 45.57], [-5.53, -3.01, 43.71], [-2.85, 5.78, 43.53], [-5.53, -3.01, 41.27], [-1.06, 0.61, 41.1], [-5.53, -3.0, 39.24], [-3.75, 4.23, 39.24], [-2.85, 5.78, 37.38], [-5.53, -3.01, 37.2], [-6.42, -0.39, 34.92], [-5.53, -2.99, 34.79], [-6.46, -0.48, 32.88], [-4.62, -1.43, 32.88], [-5.56, -3.03, 31.15], [-1.02, 0.6, 31.0]], "largest_force_eV_per_A": 0.053}, "notes_on_the_results": {"warnings": ["The joined cell has next to no gap in r²SCAN, so the offsets depend on how the states there are filled."]}, "run_times": ["structure search with the learned potential PET-MAD and D3 (141 atoms): 201 s on 16 vCPUs (AMD EPYC).", "r²SCAN+rVV10 potentials and edges of a bulk crystal in our DFT code, 2 runs (5 to 6 atoms): 5 to 6 s each on 16 vCPUs (AMD EPYC).", "HSE06 band edges of a bulk crystal in our DFT code, 2 runs (5 to 6 atoms): 8 to 12 s each on 16 vCPUs (AMD EPYC).", "r²SCAN+rVV10 relaxation of a slab in our DFT code, 3 runs (45 to 141 atoms): 37 to 252 s each on 16 vCPUs (AMD EPYC).", "r²SCAN+rVV10 single point of a slab in our DFT code, 3 runs (45 to 141 atoms): 40 to 412 s each on 16 vCPUs (AMD EPYC, Intel Xeon)."]}